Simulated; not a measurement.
{"formula": "Ca3Rh2Au", "space_group": "P4/mmm", "property": "Bader charges", "method": {"name": "r²SCAN, with Bader's analysis of the density", "program": "our DFT code", "known_error": "In our tests on over 100 crystals, our DFT code's and VASP's mean charges of an element differed by 0.01 e in the median, and by about 0.3 e at most, in perchlorates, where our DFT code's match a calculation with all the electrons."}, "notes": ["A Bader charge is not an oxidation state: in a salt it's usually smaller, and in an alloy it also counts how the atoms share the space.", "Our own script averages the atoms' charges, and gives any maximum of the density on a bond between two like atoms of a non-metal or metalloid to those atoms.", "Electrons between the atoms, as in an electride, count as an atom's unless the density has a maximum there.", "The values leave out spin–orbit coupling."], "structure": {"cell": {"a": 3.391, "c": 10.875}, "sites": [["Rh", "2g", 0, 0, 0.3373], ["Au", "1a", 0, 0, 0], ["Ca", "1d", 0.5, 0.5, 0.5], ["Ca", "2h", 0.5, 0.5, 0.1827]], "relaxed_in": "r²SCAN", "starting_structure": "a guess, made by putting other elements into a known structure and scaling its cell"}, "values": {"mean_charges_e": {"Ca": 1.3, "Rh": -1.38, "Au": -1.12}, "mean_basin_volumes_Å3": {"Rh": 27.8, "Au": 30.4, "Ca": 13.0}}, "ground_state": {"method": "r²SCAN", "program": "our DFT code", "energy_above_hull_meV_per_atom": 86, "magnetic_order": "none"}, "run_times": {"this_property": ["Our DFT code, r²SCAN single point with Bader charges (6 atoms, 726 k-points): 11 s on 4 vCPUs (AMD EPYC)."]}}